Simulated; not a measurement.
{"series": "Pairs of Zn on a site of Cu with a defect on a site of O in cuprite Cu2O, at the charge 0", "what_changes": "the partner", "about": "These values are gathered from the members' own records, and the series may have further members that aren't given here. A pair of members is compared in the methods that have both. The methods disagree on it if two put it in opposite orders, each by more than any stated margin, and it's otherwise too close to tell if one is within that margin. Signs are counted likewise. A percentage is null where the mean size is within the margin. Agreement between methods doesn't show that they're right.", "quantities": [{"quantity": "the relaxation volume, in Å³", "methods_and_checks": ["Plane-wave PAW DFT, from supercells' stresses, with each method on its own lattice. Against measurements, and as a share of their mean size, HSE06 missed the volumes of 12 dopants in Si, Ge, GaAs and diamond by 20% on average, the pressure shifts of 16 levels in Si, Ge, GaAs and InP by 19%, and the traceless dipoles of 6 defects in Si and diamond by 26%, with every clear sign right. Most of those levels' shifts are largely the band's own. No other host was checked, and so no oxide or nitride."], "members": [{"member": "Cl on a site of O", "HSE06": 7.7, "DD-r²SCAN": 4.3, "HSEsol": 5.2}, {"member": "N on a site of O", "HSE06": 1.0, "DD-r²SCAN": 1.2, "r²SCAN": 1.3}, {"member": "a vacancy of O", "HSE06": -13.9, "DD-r²SCAN": -15.1, "r²SCAN": -15.5}], "agreement": {"margin": 0.7, "all methods": {"on_each_member's_sign": {"agree": 3, "disagree": 0}, "on_each_pair's_order": {"agree": 3, "disagree": 0}}, "DD-r²SCAN against HSE06": {"on_each_member's_sign": {"agree": 3, "disagree": 0}, "on_each_pair's_order": {"agree": 3, "disagree": 0}, "mean_difference": -1.47, "mean_absolute_difference_as_percent_of_the_mean_size": 21.2, "mean_absolute_difference_in_changes_between_members_as_percent_of_their_mean_size": 16.7}, "r²SCAN against HSE06": {"on_each_member's_sign": {"agree": 2, "disagree": 0}, "on_each_pair's_order": {"agree": 1, "disagree": 0}, "mean_difference": -0.65, "mean_absolute_difference_as_percent_of_the_mean_size": 12.8, "mean_absolute_difference_in_changes_between_members_as_percent_of_their_mean_size": 12.8}}}]}